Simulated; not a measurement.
{"formula": "Sc3MnGa5", "space_group": "Amm2", "property": "altermagnetism and spin splitting", "method": {"name": "r²SCAN", "program": "dft", "known_error": "Its classing of a given order agreed with a second analysis for all 137 antiferromagnets in our tests, so it is as sure as the calculated order and structure."}, "notes": ["In the calculated order, spins are parallel out to 4.09 Å, and opposed in all of the Mn–Mn pairs at 6.53 Å and in half at 6.80 Å. The real crystal's pattern can be another.", "The remaining notes are on the crystal's structure and ground state.", "r²SCAN can give a metal moments that are too large, or that the real one lacks, and can choose the wrong order."], "caution": "The crystal's structure or ground state is in some doubt; see the notes after the results.", "structure": {"cell": {"a": 4.087, "b": 11.925, "c": 6.528}, "sites": [["Sc", "2a", 0, 0, 0], ["Sc", "4d", 0, 0.2105, 0.3575], ["Mn", "2b", 0.5, 0, 0.3305], ["Ga", "2a", 0, 0, 0.5594], ["Ga", "4e", 0.5, 0.1325, 0.6723], ["Ga", "4e", 0.5, 0.1582, 0.0668]], "relaxed_in": "r²SCAN", "starting_structure": "a guess, made by putting other elements into another crystal's structure, and relaxing or resizing it with learned potentials"}, "values": {"is_altermagnet": false, "largest_spin_moment_within_a_sphere_μB": 3.46}, "ground_state": {"method": "r²SCAN", "program": "dft", "energy_above_hull_meV_per_atom": 19, "magnetic_order": "antiferromagnetic", "kind_of_order_is_decided_in_this_method": false}, "notes_on_the_results": {"notes": ["It isn't an altermagnet, since a translation takes one spin's atoms to the other's, which makes the two spins' bands the same at every k-point. None of the orders that were searched is one.", "The remaining notes are on the crystal's structure and ground state.", "The magnetic order is undecided, since the lowest states are too close to rank with confidence."]}}